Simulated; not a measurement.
{"series": "The (100) films of Ta (bcc)", "what_changes": "the thickness", "about": "These values are gathered from the members' own records, and the series may have further members that aren't given here. A pair of members is compared in the methods that have both. The methods disagree on it if two put it in opposite orders, each by more than any stated margin, and it's otherwise too close to tell if one is within that margin. Signs are counted likewise. A percentage is null where the mean size is within the margin. Agreement between methods doesn't show that they're right.", "quantities": [{"quantity": "the ballistic conductance per area along [001], in 1/(fΩ m²)", "methods_and_checks": ["Plane-wave DFT in VASP, for perfect, free-standing cuts through the crystal, relaxed in r²SCAN in their shortest repeat, and scaled to each other method's lattice. PBEsol+SOC has spin–orbit coupling. Sizes are nominal. The ballistic conductance counts the open channels at 300 K, and isn't a resistivity. It hasn't been checked against measurements."], "members": [{"member": "0.50 nm, of Ta3", "r²SCAN": 1.1, "PBEsol": 1.11, "RPBE": 1.08, "PBEsol+SOC": 0.995}, {"member": "0.66 nm, of Ta4", "r²SCAN": 0.696, "PBEsol": 0.863, "RPBE": 0.731, "PBEsol+SOC": 0.874}, {"member": "1.16 nm, of Ta7", "r²SCAN": 1.02, "PBEsol": 1.08, "RPBE": 1.01, "PBEsol+SOC": 1.06}, {"member": "1.82 nm, of Ta11", "r²SCAN": 1.2, "PBEsol": 1.24, "RPBE": 1.19, "PBEsol+SOC": 1.23}, {"member": "2.98 nm, of Ta18", "r²SCAN": 1.35, "PBEsol": 1.38, "RPBE": 1.33, "PBEsol+SOC": 1.39}], "agreement": {"margin": 0.05, "all methods": {"on_each_member's_sign": {"agree": 5, "disagree": 0}, "on_each_pair's_order": {"agree": 9, "disagree": 1}}, "PBEsol against r²SCAN": {"on_each_member's_sign": {"agree": 5, "disagree": 0}, "on_each_pair's_order": {"agree": 9, "disagree": 0, "too_close_to_tell": 1}, "mean_difference": 0.0614, "mean_absolute_difference_as_percent_of_the_mean_size": 5.7, "mean_absolute_difference_in_changes_between_members_as_percent_of_their_mean_size": 23.1}, "RPBE against r²SCAN": {"on_each_member's_sign": {"agree": 5, "disagree": 0}, "on_each_pair's_order": {"agree": 10, "disagree": 0}, "mean_difference": -0.005, "mean_absolute_difference_as_percent_of_the_mean_size": 1.8, "mean_absolute_difference_in_changes_between_members_as_percent_of_their_mean_size": 8.1}, "PBEsol+SOC against r²SCAN": {"on_each_member's_sign": {"agree": 5, "disagree": 0}, "on_each_pair's_order": {"agree": 9, "disagree": 1}, "mean_difference": 0.0366, "mean_absolute_difference_as_percent_of_the_mean_size": 7.3, "mean_absolute_difference_in_changes_between_members_as_percent_of_their_mean_size": 38.7}}}, {"quantity": "the ballistic conductance per area along [011], in 1/(fΩ m²)", "methods_and_checks": ["Plane-wave DFT in VASP, for perfect, free-standing cuts through the crystal, relaxed in r²SCAN in their shortest repeat, and scaled to each other method's lattice. PBEsol+SOC has spin–orbit coupling. Sizes are nominal. The ballistic conductance counts the open channels at 300 K, and isn't a resistivity. It hasn't been checked against measurements."], "members": [{"member": "0.50 nm, of Ta3", "r²SCAN": 1.08, "PBEsol": 1.11, "RPBE": 1.07, "PBEsol+SOC": 1.02}, {"member": "0.66 nm, of Ta4", "r²SCAN": 0.682, "PBEsol": 0.858, "RPBE": 0.722, "PBEsol+SOC": 0.86}, {"member": "1.16 nm, of Ta7", "r²SCAN": 1.0, "PBEsol": 1.08, "RPBE": 1.0, "PBEsol+SOC": 1.05}, {"member": "1.82 nm, of Ta11", "r²SCAN": 1.15, "PBEsol": 1.18, "RPBE": 1.14, "PBEsol+SOC": 1.16}, {"member": "2.98 nm, of Ta18", "r²SCAN": 1.29, "PBEsol": 1.3, "RPBE": 1.27, "PBEsol+SOC": 1.31}], "agreement": {"margin": 0.05, "all methods": {"on_each_member's_sign": {"agree": 5, "disagree": 0}, "on_each_pair's_order": {"agree": 9, "disagree": 0, "too_close_to_tell": 1}}, "PBEsol against r²SCAN": {"on_each_member's_sign": {"agree": 5, "disagree": 0}, "on_each_pair's_order": {"agree": 9, "disagree": 0, "too_close_to_tell": 1}, "mean_difference": 0.0652, "mean_absolute_difference_as_percent_of_the_mean_size": 6.3, "mean_absolute_difference_in_changes_between_members_as_percent_of_their_mean_size": 28.0}, "RPBE against r²SCAN": {"on_each_member's_sign": {"agree": 5, "disagree": 0}, "on_each_pair's_order": {"agree": 10, "disagree": 0}, "mean_difference": 0.0, "mean_absolute_difference_as_percent_of_the_mean_size": 1.5, "mean_absolute_difference_in_changes_between_members_as_percent_of_their_mean_size": 9.5}, "PBEsol+SOC against r²SCAN": {"on_each_member's_sign": {"agree": 5, "disagree": 0}, "on_each_pair's_order": {"agree": 9, "disagree": 0, "too_close_to_tell": 1}, "mean_difference": 0.0396, "mean_absolute_difference_as_percent_of_the_mean_size": 6.1, "mean_absolute_difference_in_changes_between_members_as_percent_of_their_mean_size": 37.8}}}, {"quantity": "the excess energy over the bulk and any surplus element, for the nominal surface, as a mean of both faces, in J/m²", "methods_and_checks": ["Plane-wave DFT in VASP, for perfect, free-standing cuts through the crystal, relaxed in r²SCAN in their shortest repeat, and scaled to each other method's lattice. PBEsol+SOC has spin–orbit coupling. Sizes are nominal. The ballistic conductance counts the open channels at 300 K, and isn't a resistivity. It hasn't been checked against measurements."], "members": [{"member": "0.50 nm, of Ta3", "r²SCAN": 2.65, "PBEsol": 2.73, "RPBE": 2.33}, {"member": "0.66 nm, of Ta4", "r²SCAN": 2.89, "PBEsol": 3.03, "RPBE": 2.55}, {"member": "1.16 nm, of Ta7", "r²SCAN": 2.68, "PBEsol": 2.81, "RPBE": 2.36}, {"member": "1.82 nm, of Ta11", "r²SCAN": 2.66, "PBEsol": 2.76, "RPBE": 2.33}, {"member": "2.98 nm, of Ta18", "r²SCAN": 2.64, "PBEsol": 2.75, "RPBE": 2.32}], "agreement": {"margin": 0.03, "all methods": {"on_each_member's_sign": {"agree": 5, "disagree": 0}, "on_each_pair's_order": {"agree": 5, "disagree": 0, "too_close_to_tell": 5}}, "PBEsol against r²SCAN": {"on_each_member's_sign": {"agree": 5, "disagree": 0}, "on_each_pair's_order": {"agree": 5, "disagree": 0, "too_close_to_tell": 5}, "mean_difference": 0.112, "mean_absolute_difference_as_percent_of_the_mean_size": 4.1, "mean_absolute_difference_in_changes_between_members_as_percent_of_their_mean_size": 28.3}, "RPBE against r²SCAN": {"on_each_member's_sign": {"agree": 5, "disagree": 0}, "on_each_pair's_order": {"agree": 5, "disagree": 0, "too_close_to_tell": 5}, "mean_difference": -0.326, "mean_absolute_difference_as_percent_of_the_mean_size": 12.1, "mean_absolute_difference_in_changes_between_members_as_percent_of_their_mean_size": 9.4}}}]}